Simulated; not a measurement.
{"formula": "BaLa3Al2", "space_group": "Pmc2_1", "property": "orbital make-up of the electronic states", "method": {"name": "r²SCAN, with Löwdin's projections of the states", "program": "our DFT code", "known_error": "In our tests on 61 crystals, our DFT code and VASP agreed within 0.05 eV on a centre and 1 point on a share nine times in ten, but another choice of orbitals often changes a share by 10 to 60% of itself, and typically moves a centre by 0.1 eV, or by 0.3 for an early metal's d and 0.7 for a metal's p."}, "notes": ["Our DFT code projects the states on free atoms' orbitals, made orthogonal by Löwdin's method, and our own script averages over energy, so counts and shares are approximate.", "A shell's centre is the mean energy of the middle 80% of its filled states, over all its element's atoms, and its marks are the means around their 10% and 90% points. Its count includes its share of the bonds, so a formally empty shell has one too.", "Energies are from the Fermi level, and states are counted down to −12 eV, or −17 for Ba 5p, La 5d and Al 3p. A shell may have gaps between its marks, so its centre is a mean and needn't be a level. Weight in a distant band can pull a mark far out, and the centre too.", "Densities of states are of both spins, and are converged to about 5%, except beside narrow peaks and in dips. Those at the Fermi level are averaged over about 0.1 eV, so beside a steep edge they take in its tail.", "The rest of the states lies in shells that aren't named, such as most elements' outer s, or in no orbital, as between the atoms. Most metals' empty p shells aren't projected on, so their neighbours' counts and shares take in part of that weight.", "The empty d shell of Ba is projected on for the shares, and not for the counts.", "The d shells of Ba and La are wide enough to take in part of the neighbours' states, so their weight in the filled states and at the Fermi level can be too high.", "The f shell of La is empty in the free atom, so its count is mixed in from other states, and its weight in the filled states and at the Fermi level depends much on the projection.", "These states are calculated without spin–orbit coupling, which would split Ba 5p."], "values": {"filled_shells": {"Ba 5p": {"electrons_per_atom": 5.8, "centre_eV": -14.0, "lower_mark_eV": -14.5, "upper_mark_eV": -13.7}, "La 5d": {"electrons_per_atom": 2.3, "centre_eV": -1.36, "lower_mark_eV": -4.0, "upper_mark_eV": -0.3}, "La 4f": {"electrons_per_atom": 0.1, "centre_eV": -0.85, "lower_mark_eV": -2.6, "upper_mark_eV": -0.1}, "Al 3p": {"electrons_per_atom": 2.3, "centre_eV": -1.19, "lower_mark_eV": -2.0, "upper_mark_eV": -0.4}}, "states_at_the_fermi_level_per_eV_per_atom": 0.9, "mean_states_per_eV_per_atom_in_ranges_from_the_fermi_level": {"−1.5 to 0 eV": 1.0, "−0.3 to 0 eV": 0.65, "0 to 0.3 eV": 0.94, "0 to 1.5 eV": 1.29}, "shares_at_the_fermi_level_percent": {"La 5d": 59, "Al 3p": 16, "Ba 5d": 11, "La 4f": 6, "the rest": 8}, "states_at_the_fermi_level_per_eV_per_atom_of_its_element": {"Ba 5d": 0.6, "La 5d": 1.07, "La 4f": 0.11, "Al 3p": 0.42}}, "structure": {"cell": {"a": 5.528, "b": 10.014, "c": 7.054}, "sites": [["Ba", "2a", 0, 0.0486, 0], ["La", "2a", 0, 0.3343, 0.2879], ["La", "2b", 0.5, 0.1731, 0.7167], ["La", "2b", 0.5, 0.4546, -0.002], ["Al", "2a", 0, 0.35, 0.7698], ["Al", "2b", 0.5, 0.1669, 0.2415]], "relaxed_in": "r²SCAN", "starting_structure": "a guess, made by putting other elements into a known structure and scaling its cell"}, "ground_state": {"method": "r²SCAN", "program": "our DFT code", "energy_above_hull_meV_per_atom": 94, "magnetic_order": "none"}, "notes_on_the_results": {"notes": ["Within 1.5 eV of the Fermi level the density of states, per eV and atom and averaged over about 0.1 eV, is highest (2.31) at the upper end of that range. Within 1.5 eV of the Fermi level it is lowest (0.50) at −0.25 eV."]}, "run_times": {"this_property": ["Our DFT code, r²SCAN single point with density of states, 2 runs (12 atoms, 140 k-points, 840-point k-mesh for the density of states): 85 s to 1.7 min each on 16 vCPUs (AMD EPYC).", "Of these, the runs added for the analysis of the shells (methods run: r²SCAN) used 23 vCPU-minutes.", "Of these, the runs added for the analysis of the Fermi level (methods run: r²SCAN) used 27 vCPU-minutes.", "A calculation may also rest on runs that weren't added for it."]}}